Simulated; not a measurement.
{"series": "Adsorption of compounds of Al on amorphous Ta₂O₅ with 4.7 OH per nm²", "what_changes": "the ligands", "about": "These values are gathered from the members' own records, and the series may have further members that aren't given here. A pair of members is compared in the methods that have both. The methods disagree on it if two put it in opposite orders, each by more than any stated margin, and it's otherwise too close to tell if one is within that margin. Signs are counted likewise. A percentage is null where the mean size is within the margin. Agreement between methods doesn't show that they're right.", "quantities": [{"quantity": "adsorption energy, in eV", "methods_and_checks": ["Plane-wave PAW DFT, with one adsorbate in a periodic slab's cell. A learned potential proposed the poses, r²SCAN+rVV10 relaxed the best, and the other functionals took its lowest structure, which they relaxed again on metals and left as it was elsewhere, so another form may be lower in them. Each value is for the lowest structure found in which the adsorbate stays whole, counted from the clean slab and the free adsorbate, and is negative for binding. A member that reacted in every start, or in effect in its lowest structure, is missing. Reactions weren't searched for and no barrier was calculated, so a member with no remark on a lower product may be only metastable too. Members can also differ in their cell, as each one's coverage shows, and unlike surfaces in their slab's thickness and in how fully they're ended."], "members": [{"member": "AlCl3", "note": "0.8 per nm²; Cl bonded to the surface's Ta at 2.54 Å, hydrogen-bonded, with 1 Al–Cl bond much stretched, reaching below the outermost atoms; counted from a metastable form of the clean slab; counted from the monomer, though its vapour can be largely dimers; its class is unchecked against measurements; its own record has a doubt", "r²SCAN+rVV10": -2.63, "rev-vdW-DF2": -2.28, "RPBE-D3": -2.04, "HSE06-D3": -2.81, "ωB97M-V": -2.67}, {"member": "AlMe2Cl", "note": "0.8 per nm²; Al bonded to the surface's O at 1.83 Å, reaching below the outermost atoms; counted from a metastable form of the clean slab; counted from the monomer, though its vapour can be largely dimers; its class is unchecked against measurements", "r²SCAN+rVV10": -2.14, "rev-vdW-DF2": -1.86, "RPBE-D3": -1.86, "HSE06-D3": -2.3, "ωB97M-V": -2.16}, {"member": "AlMe3", "note": "0.8 per nm²; Al bonded to the surface's O at 1.89 Å; counted from a metastable form of the clean slab; counted from the monomer, though its vapour can be largely dimers; its class is unchecked against measurements", "r²SCAN+rVV10": -1.79, "rev-vdW-DF2": -1.56, "RPBE-D3": -1.66, "HSE06-D3": -1.89, "ωB97M-V": -1.74}], "agreement": {"margin": 0.05, "all methods": {"on_each_member's_sign": {"agree": 3, "disagree": 0}, "on_each_pair's_order": {"agree": 3, "disagree": 0}}, "rev-vdW-DF2 against r²SCAN+rVV10": {"on_each_member's_sign": {"agree": 3, "disagree": 0}, "on_each_pair's_order": {"agree": 3, "disagree": 0}, "mean_difference": 0.287, "mean_absolute_difference_as_percent_of_the_mean_size": 13.1, "mean_absolute_difference_in_changes_between_members_as_percent_of_their_mean_size": 14.3}, "RPBE-D3 against r²SCAN+rVV10": {"on_each_member's_sign": {"agree": 3, "disagree": 0}, "on_each_pair's_order": {"agree": 3, "disagree": 0}, "mean_difference": 0.333, "mean_absolute_difference_as_percent_of_the_mean_size": 15.2, "mean_absolute_difference_in_changes_between_members_as_percent_of_their_mean_size": 54.8}, "HSE06-D3 against r²SCAN+rVV10": {"on_each_member's_sign": {"agree": 3, "disagree": 0}, "on_each_pair's_order": {"agree": 3, "disagree": 0}, "mean_difference": -0.147, "mean_absolute_difference_as_percent_of_the_mean_size": 6.7, "mean_absolute_difference_in_changes_between_members_as_percent_of_their_mean_size": 9.5}, "ωB97M-V against r²SCAN+rVV10": {"on_each_member's_sign": {"agree": 3, "disagree": 0}, "on_each_pair's_order": {"agree": 3, "disagree": 0}, "mean_difference": -0.00333, "mean_absolute_difference_as_percent_of_the_mean_size": 1.7, "mean_absolute_difference_in_changes_between_members_as_percent_of_their_mean_size": 10.7}}}]}